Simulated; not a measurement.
{"formula": "Bi6MgO8(SO4)2", "space_group": "C2", "property": "band gap", "method": {"name": "HSE06, without phonons or spin–orbit coupling, but for the values that name the coupling", "program": "dft", "known_error": "In our tests on 56 compounds of Tl, Pb or Bi, HSE06 without spin–orbit coupling missed the measured gap by 0.5 eV on average, and was usually too wide."}, "notes": ["HSE06's band edges were sought on its k-mesh, at points where the ground state's bands lie at or near their edges, and where its own levels pointed to a narrower gap. So a place that symmetry doesn't fix is usually taken from those bands, and is only rough.", "The change that spin–orbit coupling makes to the gap is from HSE06 made self-consistent with it.", "In our tests on 16 gaps under 4 eV, HSE06 with the coupling was 0.2 eV narrower than measured on average, and it can be 1 eV narrower in an ionic crystal.", "Coordinates of k are in the reciprocal axes of the conventional cell."], "structure": {"cell": {"a": 15.561, "b": 5.543, "c": 11.347, "beta": 131.86}, "sites": [["Bi", "4c", 0.0221, 0, 0.6946], ["Bi", "4c", 0.1535, 0.5054, 0.6458], ["Bi", "4c", 0.1607, 0.5785, 0.9906], ["Mg", "2a", 0, 0.9903, 0], ["S", "4c", 0.142, 0.4675, 0.2733], ["O", "2b", 0, 0.2777, 0.5], ["O", "2b", 0, 0.756, 0.5], ["O", "4c", 0.0695, 0.4964, 0.3143], ["O", "4c", 0.0929, 0.931, 0.9435], ["O", "4c", 0.1062, 0.244, 0.1775], ["O", "4c", 0.1194, 0.6778, 0.1726], ["O", "4c", 0.1621, 0.7285, 0.8111], ["O", "4c", 0.1729, 0.2338, 0.8141], ["O", "4c", 0.2348, 0.9549, 0.5868]], "relaxed_in": "r²SCAN", "starting_structure": "a guess, made by putting other elements into another crystal's structure, and relaxing or resizing it with learned potentials"}, "values": {"band_gap_eV": 4.3, "gap_type": "indirect, but nearly direct", "valence_top_at": "near k = (0.98, 0.31, −0.5)", "conduction_bottom_at": "Γ", "least_direct_gap_eV": 4.32, "least_direct_gap_at": "Γ", "band_gap_with_spin_orbit_eV": 3.98, "least_direct_gap_with_spin_orbit_eV": 3.99}, "ground_state": {"method": "r²SCAN", "program": "dft", "energy_above_hull_meV_per_atom": 0, "band_gap_eV": 3.56, "band_gap_with_spin_orbit_eV": 3.24, "magnetic_order": "none"}, "run_times": {"this_property": ["HSE06 single point with band energies, 2 runs (25 atoms): 2.0 min (12 k-points, bands at 3 k-points) and 2.9 min (24 k-points, bands at 1 k-point) on 16 vCPUs (AMD EPYC).", "HSE06+SOC single point with band energies (25 atoms, 12 k-points, bands at 3 k-points): 7.2 min on 32 vCPUs (AMD EPYC).", "Together these used 5.2 vCPU-hours."]}}